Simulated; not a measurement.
{"subject": "Segregation of Zr to the Σ13 (31-40)[0001] symmetric tilt boundary of Ru (hcp)", "series": ["Guests at the Σ13 (31-40)[0001] symmetric tilt boundary of Ru (hcp), in which the guest changes", "Zr at the grain boundaries of Ru (hcp), in which the boundary changes", "Zr at the Σ13 (31-40)[0001] symmetric tilt boundary of hcp metals, in which the host changes"], "method": "Plane-wave PAW r²SCAN in our DFT code, at a cutoff of 450 eV, with no spin–orbit coupling, zero-point energy or entropy. The periodic cell has 144 sites and one guest for every 0.83 nm² of the boundary, 8.5 Å from its images. Its size is fixed, and its second boundary, whose atoms are held, is 12.0 Å away. The learned potential PET-MAD proposed forms at the boundary from 26 starts. r²SCAN relaxed 7 of those forms, mostly the likeliest to be lowest. The perfect crystal, in a cell of 96 sites, was searched likewise. The starts had the guest both on sites and in holes, and an atom that it replaces goes to the perfect crystal. A guest beside a vacancy wasn't tried, and a large one may lie lower there. Relaxations ran to 0.015 eV/Å, looser than the program's default, on 5 k-points with a Gaussian smearing of 0.25 eV. Each energy is a single point on 30 k-points, at a smearing of 0.15 eV, with a search for lower electronic states, extrapolated to no smearing. In those the program solves a few k-points and interpolates to the rest, which isn't its default, and the search's trials take a coarser mesh. The other cells' meshes are about as dense. The other methods are such single points on r²SCAN's lowest structures, scaled to their own volume of Ru: PBEsol (360 eV, lengths × 0.9954) and RPBE (360 eV, lengths × 1.0116). Neighbours are an element's atoms up to 1.25 times as far as its nearest. A segregation energy is a form's energy less that of the guest's lowest form in the perfect crystal, so a negative one means that the boundary binds it. Whether the guest would dissolve or precipitate isn't tested.", "known_errors": "In our tests on 14 cases in metals, twice the area moved the lowest segregation energy by 0.04 eV on average (6% of the mean size, and at most 0.20 eV), and the change in the work of separation by 0.05 eV on average (5% of the mean size, and at most 0.39 eV). Harder searches on other potentials found a form over 0.05 eV lower, in the bulk or at the boundary, in none of 40 random cases, and on the faces in 1 of 40.", "lab_check": "This sort missed its lab check, of segregation energies in metals. Differences between guests' enthalpies in one metal were off by 0.43 eV, or 139% of their measured size. The median of three of our higher-energy boundaries stood for a polycrystal. Ours is the lowest site's energy at 0 K, while a measurement is made hot, and averages over many sites.", "clean_boundary": {"method": "r²SCAN", "crystal": "hcp", "sigma": 13, "disorientation_deg": 27.8, "work_of_separation_J_m2": 5.06, "roomiest_hole_radius_A": 1.99, "roomiest_hole_radius_in_the_bulk_A": 1.89, "repeat_in_coincidence_cells": 1, "found_by": "A search of 13,219 trials on interatomic potentials, ranked by the learned PET-MAD, varied the grains' slide, the boundary's number of atoms and its repeat, at the crystal's composition. r²SCAN relaxed the lowest candidates, and this is the lowest of those that ended soundly, or the simplest that ties with it."}, "in_the_perfect_crystal": [{"form": "in place of Ru", "r²SCAN": {"site_without_the_guest": {"neighbours": "12 Ru at a mean 2.67 Å", "Voronoi_volume_A3": 13.5}, "guest_to_neighbours_A": {"Ru": [2.71, 2.71, 2.71, 2.71, 2.71, 2.71, 2.76, 2.76, 2.76, 2.76, 2.76, 2.77]}, "guest_Voronoi_volume_A3": 14.5, "largest_move_of_the_host_A": 0.07, "guest_Bader_charge_e": 1.58}}], "at_the_boundary": [{"form": "in place of Ru, 1.0 Å from the plane (the roomiest site)", "such_places_per_nm2": 4.81, "r²SCAN": {"site_without_the_guest": {"neighbours": "13 Ru at a mean 2.85 Å", "Voronoi_volume_A3": 15.9}, "guest_to_neighbours_A": {"Ru": [2.72, 2.75, 2.84, 2.85, 2.87, 2.87, 2.87, 2.87, 2.9, 3.03, 3.03, 3.13, 3.16, 3.25]}, "guest_Voronoi_volume_A3": 16.9, "largest_move_of_the_host_A": 0.1, "guest_Bader_charge_e": 1.65, "segregation_energy_eV": -1.81}}, {"form": "in place of Ru, 0.9 Å from the plane", "such_places_per_nm2": 4.81, "r²SCAN": {"site_without_the_guest": {"neighbours": "11 Ru at a mean 2.75 Å", "Voronoi_volume_A3": 14.9}, "guest_to_neighbours_A": {"Ru": [2.53, 2.72, 2.72, 2.83, 2.83, 2.86, 2.86, 2.87, 2.95, 2.98, 2.99, 3.04]}, "guest_Voronoi_volume_A3": 16.1, "largest_move_of_the_host_A": 0.19, "guest_Bader_charge_e": 1.57, "segregation_energy_eV": -1.07}}, {"form": "in place of Ru, 2.5 Å from the plane", "such_places_per_nm2": 4.81, "r²SCAN": {"site_without_the_guest": {"neighbours": "11 Ru at a mean 2.68 Å", "Voronoi_volume_A3": 14.3}, "guest_to_neighbours_A": {"Ru": [2.61, 2.69, 2.75, 2.75, 2.77, 2.77, 2.83, 2.83, 2.88, 2.95, 3.01]}, "guest_Voronoi_volume_A3": 15.9, "largest_move_of_the_host_A": 0.22, "guest_Bader_charge_e": 1.62, "segregation_energy_eV": -1.0}}, {"form": "in place of Ru, 2.2 Å from the plane", "such_places_per_nm2": 4.81, "r²SCAN": {"site_without_the_guest": {"neighbours": "12 Ru at a mean 2.73 Å", "Voronoi_volume_A3": 14.2}, "guest_to_neighbours_A": {"Ru": [2.61, 2.69, 2.72, 2.72, 2.8, 2.8, 2.81, 2.81, 2.91, 2.98, 3.0, 3.0]}, "guest_Voronoi_volume_A3": 15.7, "largest_move_of_the_host_A": 0.25, "guest_Bader_charge_e": 1.6, "segregation_energy_eV": -0.83}}, {"form": "in place of Ru, 0.7 Å from the plane", "such_places_per_nm2": 4.81, "r²SCAN": {"site_without_the_guest": {"neighbours": "11 Ru at a mean 2.66 Å", "Voronoi_volume_A3": 13.8}, "guest_to_neighbours_A": {"Ru": [2.66, 2.67, 2.69, 2.69, 2.74, 2.74, 2.78, 2.78, 2.82, 2.82, 2.87]}, "guest_Voronoi_volume_A3": 15.2, "largest_move_of_the_host_A": 0.14, "guest_Bader_charge_e": 1.56, "segregation_energy_eV": -0.65}}, {"form": "in place of Ru, 1.8 Å from the plane (the tightest site)", "such_places_per_nm2": 4.81, "r²SCAN": {"site_without_the_guest": {"neighbours": "11 Ru at a mean 2.64 Å", "Voronoi_volume_A3": 13.3}, "guest_to_neighbours_A": {"Ru": [2.46, 2.59, 2.64, 2.69, 2.69, 2.78, 2.81, 2.81, 2.83, 2.83, 2.95]}, "guest_Voronoi_volume_A3": 14.7, "largest_move_of_the_host_A": 0.18, "guest_Bader_charge_e": 1.53, "segregation_energy_eV": -0.28}}], "lowest_form": {"segregation_energy_eV": {"r²SCAN": -1.81, "PBEsol": -1.88, "RPBE": -1.7}, "agreement": "The methods agree on the sign. In r²SCAN, PBEsol and RPBE the boundary binds the guest. They span 0.18 eV, or 10% of the largest.", "second_code": "On the same structures and the relaxations' k-points, VASP's r²SCAN differs from our DFT code's by -0.003 eV, or 0.2% of the value."}, "cohesion": {"method": "The cell is parted at the weakest cut that was found for the clean boundary (others may be as weak) by 13 Å of vacuum, with a dipole correction, and relaxed. The change in the work of separation is the guest's energy on the faces less that in its lowest form at the boundary (Rice and Wang's measure), so a positive one strengthens it and a negative one embrittles it. This is ideal brittle parting, with no plasticity, and it matters only as far as the guest gathers there. r²SCAN relaxed 4 of the potential's forms on the faces.", "lab_check": "This sort passed its lab check, of the sign of a guest's effect on cohesion in metals. Most of those measurements are loose, and the size of the change is unchecked.", "doubts": ["Some of these results are doubtful; see the notes after them."], "with_the_guest_in_its_lowest_form_on_or_just_under_either_face": {"form": "in place of Ru, in the outermost plane of a face", "r²SCAN": {"site_without_the_guest": {"neighbours": "7 Ru at a mean 2.63 Å"}, "guest_to_neighbours_A": {"Ru": [2.71, 2.73, 2.73, 2.77, 2.77, 2.84, 2.9]}, "largest_move_of_the_host_A": 0.11, "guest_Bader_charge_e": 1.42, "change_in_work_function_eV": -0.36, "segregation_energy_eV": -1.9}, "change_in_work_of_separation_eV_per_guest": {"r²SCAN": -0.09, "PBEsol": -0.26, "RPBE": -0.05}, "at_this_coverage": {"r²SCAN": {"J_m2": -0.02, "percent_of_the_clean_work": -0.3}}, "agreement": "In r²SCAN and PBEsol it lowers the work of separation of the boundary. In RPBE the value is within 0.05 eV of zero. They span 0.21 eV, or 81% of the largest."}, "with_the_guest_left_where_that_cut_finds_it": {"form": "in place of Ru, 0.4 Å beneath the outermost plane of a face, though open to the vacuum", "r²SCAN": {"site_without_the_guest": {"neighbours": "8 Ru at a mean 2.64 Å"}, "guest_off_that_site_A": 0.38, "guest_to_neighbours_A": {"Ru": [2.75, 2.75, 2.76, 2.76, 2.77, 2.81, 2.96, 2.97]}, "largest_move_of_the_host_A": 0.09, "guest_Bader_charge_e": 1.5, "change_in_work_function_eV": -0.23, "segregation_energy_eV": -1.68}, "change_in_work_of_separation_eV_per_guest": {"r²SCAN": 0.13, "PBEsol": 0.04, "RPBE": 0.2}, "at_this_coverage": {"r²SCAN": {"J_m2": 0.03, "percent_of_the_clean_work": 0.5}}, "agreement": "In r²SCAN and RPBE it raises the work of this parting, which isn't the easiest. In PBEsol the value is within 0.05 eV of zero. They span 0.16 eV, or 80% of the largest."}, "notes_on_the_results": {"doubts": ["In r²SCAN and RPBE, on the faces, the cell without the guest is magnetic, which may be an artefact."]}}, "structure": {"about": "The lowest form at the boundary, relaxed in r²SCAN, in Å, from the guest outwards. The boundary is normal to z.", "cell": [[8.525, 0.0, 0.0], [4.262, 9.75, 0.0], [0.0, 0.0, 23.99]], "atoms": "Zr 0.00 0.00 0.00; Ru 0.00 -2.72 0.06; Ru 0.00 2.33 1.45; Ru -2.18 0.78 1.66; Ru 2.18 0.78 1.66; Ru -2.16 1.11 -1.52; Ru 2.17 1.10 -1.52; Ru -2.18 -1.50 -1.11; Ru 2.18 -1.50 -1.11; Ru 0.00 2.62 -1.24; Ru -2.15 -1.69 1.29; Ru 2.16 -1.69 1.29; Ru 0.00 -1.86 -2.52; Ru 0.00 0.75 -3.07; Ru 0.00 0.43 3.23; Ru 0.00 -2.18 2.67; Ru -2.12 3.17 0.16; Ru 2.12 3.17 0.16; Ru -2.13 -0.71 -3.59; Ru 2.13 -0.71 -3.59; Ru -4.26 0.00 -0.26; Ru -2.12 -1.03 3.77; Ru 2.12 -1.03 3.77; Ru -2.15 -4.15 -0.15; Ru 2.15 -4.15 -0.15; Ru -2.14 3.46 2.56; Ru 2.14 3.46 2.56; Ru 0.00 -4.52 -1.78; Ru -2.13 -3.37 -2.87; Ru 2.13 -3.37 -2.87; Ru -2.13 3.79 -2.32; Ru 2.13 3.79 -2.32; Ru -4.26 -2.66 0.08; Ru -2.13 1.88 -4.15; Ru 2.13 1.88 -4.15; Ru 0.00 3.07 3.99; Ru 4.26 2.29 1.40; Ru -2.13 1.56 4.32; Ru 2.13 1.56 4.32; Ru 0.00 3.38 -3.81; Ru 0.00 -4.84 1.76; Ru 4.26 2.64 -1.23; Ru 2.12 -3.71 2.97; Ru -2.12 -3.70 2.97; Ru 0.00 -1.12 -5.10; Ru 4.26 0.74 -3.05; Ru -4.26 -1.87 -2.54; Ru 4.26 0.41 3.26; Ru 0.00 -1.45 5.26; Ru -4.26 -2.20 2.71; Ru 0.00 -3.76 -4.36; Ru 0.00 1.49 -5.66; Ru 0.00 1.16 5.83; Ru 0.00 -4.08 4.49; Ru 2.13 -2.63 -5.46; Ru -2.13 -2.63 -5.46; Ru -4.26 -4.51 -1.78; Ru -2.13 0.01 -6.20; Ru 2.13 0.01 -6.19; Ru 4.26 3.06 3.98; Ru 4.26 3.38 -3.81; Ru -4.26 -4.79 1.75; Ru 2.13 -2.96 5.60; Ru -2.13 -2.96 5.60; Ru 2.13 -0.33 6.36; Ru -2.13 -0.33 6.36; Ru -4.26 -1.12 -5.10; Ru 2.13 4.19 5.06; Ru -2.13 4.19 5.06; Ru -4.26 -1.45 5.27; Ru -2.13 4.51 -4.90; Ru 2.13 4.51 -4.90; Ru -4.26 -3.76 -4.37; Ru 4.26 1.49 -5.66; Ru 4.26 1.16 5.82; Ru -4.26 -4.08 4.49; Ru 2.13 2.62 -6.75; Ru -2.13 2.62 -6.75; Ru 0.00 3.79 6.56; Ru 0.00 -3.02 -6.96; Ru -2.13 2.28 6.92; Ru 2.13 2.28 6.92; Ru 0.00 4.13 -6.42; Ru 0.00 -0.38 -7.70; Ru 0.00 -3.35 7.11; Ru 0.00 -0.73 7.87; Ru 0.00 2.21 -8.23; Ru 2.13 -1.89 -8.04; Ru -2.13 -1.89 -8.04; Ru 0.00 1.87 8.41; Ru 4.26 3.79 6.56; Ru -4.26 -3.02 -6.95; Ru 4.26 4.13 -6.41; Ru -2.13 -2.23 8.20; Ru 2.13 -2.23 8.20; Ru -4.26 -0.38 -7.70; Ru -4.26 -3.35 7.11; Ru -4.26 -0.72 7.87; Ru -2.13 -4.49 -7.53; Ru 2.13 -4.49 -7.53; Ru -2.13 0.77 -8.79; Ru 2.13 0.77 -8.79; Ru 2.13 0.40 8.99; Ru -2.13 0.40 8.99; Ru -2.13 -4.84 7.66; Ru 2.13 -4.84 7.66; Ru 4.26 2.21 -8.23; Ru 4.26 1.87 8.41; Ru 0.00 -2.26 -9.44; Ru 0.00 -2.65 9.69; Ru 2.13 3.38 -9.31; Ru -2.13 3.38 -9.31; Ru -2.13 3.01 9.49; Ru 2.13 3.01 9.49; Ru 0.00 4.51 9.16; Ru 0.00 -4.85 -9.05; Ru 0.00 0.40 -10.40; Ru 0.00 0.02 10.51; Ru -4.26 -2.26 -9.44; Ru 2.13 -1.09 -10.60; Ru -2.13 -1.09 -10.60; Ru -4.26 -2.65 9.69; Ru 4.26 4.51 9.15; Ru 0.00 2.84 -10.70; Ru 2.13 -1.49 10.76; Ru -2.13 -1.49 10.76; Ru -4.26 -4.85 -9.05; Ru 2.13 -3.73 -10.28; Ru -2.13 -3.73 -10.28; Ru 0.00 2.61 10.90; Ru 2.13 -4.09 10.25; Ru -2.13 -4.09 10.25; Ru 4.26 0.40 -10.40; Ru 4.26 0.03 10.51; Ru 4.26 2.84 -10.70; Ru 2.13 1.14 11.74; Ru -2.13 1.14 11.74; Ru 4.26 2.61 10.90; Ru 0.00 -2.04 -11.83; Ru 0.00 -4.48 11.85; Ru 2.13 3.79 -11.94; Ru -2.13 3.79 -11.94; Ru -4.26 -2.04 -11.83; Ru -4.26 -4.48 11.85"}, "run_times": ["relaxations with the learned potential PET-MAD, which propose the guest's sites, 3 runs (96 to 144 atoms): 101 to 223 s each on 16 vCPUs (AMD EPYC, Intel Xeon).", "r²SCAN relaxation in our DFT code, 13 runs (96 to 144 atoms): 79 to 1,320 s each on 8 vCPUs (AMD EPYC, AMD EPYC 9755, Intel Xeon).", "r²SCAN single point, with a search for lower electronic states, in our DFT code, 2 runs (96 atoms): 659 to 694 s each on 8 vCPUs (AMD EPYC).", "PBEsol stresses of the perfect crystal, for its lattice, in our DFT code (2 atoms): 13 s on 16 vCPUs (AMD EPYC).", "PBEsol single point, with a search for lower electronic states, in our DFT code, 2 runs (96 atoms): 295 to 982 s each on 8 vCPUs (AMD EPYC, Intel Xeon).", "RPBE stresses of the perfect crystal, for its lattice, in our DFT code (2 atoms): 13 s on 16 vCPUs (AMD EPYC).", "RPBE single point, with a search for lower electronic states, in our DFT code, 2 runs (96 atoms): 255 to 483 s each on 8 vCPUs (AMD EPYC).", "r²SCAN single point, with a search for lower electronic states, in our DFT code, 7 runs (144 atoms): 868 to 1,721 s each on 16 vCPUs (AMD EPYC, AMD EPYC 9755, Intel Xeon).", "PBEsol single point, with a search for lower electronic states, in our DFT code (144 atoms): 681 s on 16 vCPUs (AMD EPYC 9755).", "PBEsol single point, with a search for lower electronic states, in our DFT code, 2 runs (144 atoms): 25 to 36 s each on one H200.", "RPBE single point, with a search for lower electronic states, in our DFT code (144 atoms): 795 s on 16 vCPUs (AMD EPYC 9755).", "RPBE single point, with a search for lower electronic states, in our DFT code, 2 runs (144 atoms): 23 to 73 s each on one H200.", "r²SCAN relaxation in our DFT code (144 atoms): 37 s on one H200.", "r²SCAN relaxation in our DFT code, 4 runs (144 to 145 atoms): 1,169 to 1,844 s each on 16 vCPUs (AMD EPYC).", "r²SCAN relaxation in our DFT code (144 atoms): 61 s on one H100.", "r²SCAN single point, with a search for lower electronic states, in our DFT code (144 atoms): 160 s on one H200.", "r²SCAN single point, with a search for lower electronic states, in our DFT code, 2 runs (144 atoms): 183 to 195 s each on one H100.", "PBEsol single point, with a search for lower electronic states, in our DFT code, 2 runs (144 atoms): 36 to 37 s each on one H100.", "RPBE single point, with a search for lower electronic states, in our DFT code, 2 runs (144 atoms): 74 to 83 s each on one H100."]}